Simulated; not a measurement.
{"title": "Electromigration barriers: the Rh adatom on RhSi(100)", "crystal": {"formula": "RhSi", "structure": "MnP type", "space group": "Pnma (62)"}, "face": "A bare cut whose top atoms have shifted to the lowest form that was found within its own cell, 0.26 J/m² under the relaxed ideal cut in r²SCAN. The learned potentials PET-MAD and PET-OMat proposed such forms, and DFT relaxed their lowest few. Such a form can have a whole layer shifted, or two atoms exchanged. There was no search for a wider reconstruction or for segregation. It has Si outermost. The face was chosen before that search, among relaxed ideal cuts. Of this plane's 3 cuts this was the lowest in r²SCAN, at the exact composition. Those cuts are all between whole layers. A face with only part of its top layer wasn't among them, and can be lower.", "method": "Plane-wave PAW DFT, in a periodic supercell at 0 K, from structures that a learned potential proposed.", "no_result": "The clean face's cell of 78 atoms has an unstable vibration in r²SCAN, of 1.8i THz, so at 0 K it would distort, and its defects' energies aren't given. That is with 0.25 eV of smearing and k-points up to 0.26 Å⁻¹ apart. A slight instability can be an error of those or of the functional, and warmth can steady a real one.", "run_times": ["r²SCAN relaxation of the crystal, and its stresses in each functional, in the DFT code (8 atoms): 112 s on 16 vCPUs (AMD EPYC).", "r²SCAN relaxation of the clean face in the DFT code (13 atoms): 12 s on 16 vCPUs (Intel Xeon).", "r²SCAN relaxation (78 atoms): 51 s on 16 vCPUs (Intel Xeon).", "r²SCAN single point, with a search for lower electronic states, in the DFT code (78 atoms): 40 s on one H100.", "PBEsol single point, with a search for lower electronic states, in the DFT code (78 atoms): 177 s on 16 vCPUs (Intel Xeon 6975P-C).", "RPBE single point, with a search for lower electronic states, in the DFT code (78 atoms): 145 s on 16 vCPUs (Intel Xeon 6975P-C).", "r²SCAN vibrations in the DFT code (78 atoms): 2,859 s on 16 vCPUs (Intel Xeon)."]}